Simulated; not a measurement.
{"series": "Covers on the 0.71 nm (100) film of CoSi2 (fluorite) with both faces ending in Si", "what_changes": "the element on its upper face, at 7.1 atoms per nm²", "about": "These values are gathered from the members' own records, and the series may have further members that aren't given here. A pair of members is compared in the methods that have both. The methods disagree on it if two put it in opposite orders, each by more than any stated margin, and it's otherwise too close to tell if one is within that margin. Signs are counted likewise. A percentage is null where the mean size is within the margin. Agreement between methods doesn't show that they're right.", "quantities": [{"quantity": "the change in the ballistic conductance along [011], in % of the bare film's", "methods_and_checks": ["Plane-wave DFT in VASP, for perfect, free-standing cuts through the crystal, relaxed in r²SCAN, and scaled to each other method's lattice. The cover has one atom in each repeat of the bare film, or 7.1 per nm². It's perfectly ordered, so it changes the bands but scatters nothing. Its atoms lie 3.8 Å apart, in rows that are 3.8 Å apart and run at 0° to [011] and 45° to [001]. Sizes are nominal. The ballistic conductance counts the open channels at 300 K, and isn't a resistivity. It hasn't been checked against measurements."], "members": [{"member": "Cl", "r²SCAN": -7.0, "PBEsol": 0.0, "RPBE": 14.0}, {"member": "F", "r²SCAN": -10.0, "PBEsol": -1.0, "RPBE": 14.0}, {"member": "H", "r²SCAN": -7.0, "PBEsol": 0.0, "RPBE": 13.0}, {"member": "N", "r²SCAN": -35.0, "PBEsol": -26.0, "RPBE": -15.0}, {"member": "O", "r²SCAN": -15.0, "PBEsol": -10.0, "RPBE": -3.0}], "agreement": {"margin": 3.0, "all methods": {"on_each_member's_sign": {"agree": 1, "disagree": 3, "too_close_to_tell": 1}, "on_each_pair's_order": {"agree": 7, "disagree": 0, "too_close_to_tell": 3}}, "PBEsol against r²SCAN": {"on_each_member's_sign": {"agree": 2, "disagree": 0, "too_close_to_tell": 3}, "on_each_pair's_order": {"agree": 7, "disagree": 0, "too_close_to_tell": 3}, "mean_difference": 7.4, "mean_absolute_difference_as_percent_of_the_mean_size": 50.0, "mean_absolute_difference_in_changes_between_members_as_percent_of_their_mean_size": 15.6}, "RPBE against r²SCAN": {"on_each_member's_sign": {"agree": 1, "disagree": 3, "too_close_to_tell": 1}, "on_each_pair's_order": {"agree": 7, "disagree": 0, "too_close_to_tell": 3}, "mean_difference": 19.4, "mean_absolute_difference_as_percent_of_the_mean_size": 131.1, "mean_absolute_difference_in_changes_between_members_as_percent_of_their_mean_size": 39.1}}}, {"quantity": "the change in the ballistic conductance along [001], in % of the bare film's", "methods_and_checks": ["Plane-wave DFT in VASP, for perfect, free-standing cuts through the crystal, relaxed in r²SCAN, and scaled to each other method's lattice. The cover has one atom in each repeat of the bare film, or 7.1 per nm². It's perfectly ordered, so it changes the bands but scatters nothing. Its atoms lie 3.8 Å apart, in rows that are 3.8 Å apart and run at 0° to [011] and 45° to [001]. Sizes are nominal. The ballistic conductance counts the open channels at 300 K, and isn't a resistivity. It hasn't been checked against measurements."], "members": [{"member": "Cl", "r²SCAN": -15.0, "PBEsol": -8.0, "RPBE": 3.0}, {"member": "F", "r²SCAN": -18.0, "PBEsol": -10.0, "RPBE": 3.0}, {"member": "H", "r²SCAN": -18.0, "PBEsol": -11.0, "RPBE": -1.0}, {"member": "N", "r²SCAN": -37.0, "PBEsol": -28.0, "RPBE": -21.0}, {"member": "O", "r²SCAN": -28.0, "PBEsol": -20.0, "RPBE": -14.0}], "agreement": {"margin": 3.0, "all methods": {"on_each_member's_sign": {"agree": 2, "disagree": 0, "too_close_to_tell": 3}, "on_each_pair's_order": {"agree": 7, "disagree": 0, "too_close_to_tell": 3}}, "PBEsol against r²SCAN": {"on_each_member's_sign": {"agree": 5, "disagree": 0}, "on_each_pair's_order": {"agree": 7, "disagree": 0, "too_close_to_tell": 3}, "mean_difference": 7.8, "mean_absolute_difference_as_percent_of_the_mean_size": 33.6, "mean_absolute_difference_in_changes_between_members_as_percent_of_their_mean_size": 9.3}, "RPBE against r²SCAN": {"on_each_member's_sign": {"agree": 2, "disagree": 0, "too_close_to_tell": 3}, "on_each_pair's_order": {"agree": 7, "disagree": 0, "too_close_to_tell": 3}, "mean_difference": 17.2, "mean_absolute_difference_as_percent_of_the_mean_size": 74.1, "mean_absolute_difference_in_changes_between_members_as_percent_of_their_mean_size": 29.6}}}]}